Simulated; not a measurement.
{"formula": "Ge(PO4)F", "space_group": "Pnma", "property": "elastic stiffness", "method": {"name": "r²SCAN, from the stresses under strains of about 1% with the atoms relaxed, at 0 K", "program": "dft", "known_error": "In our tests of r²SCAN on semiconductors and insulators without moments, the bulk modulus was typically 6% from the measured one (167 crystals), and the shear modulus 4%, mostly too high (57)."}, "notes": ["The constants are the independent ones, in Voigt's notation, with x along a and y in the plane of a and b.", "The first three moduli are a polycrystal's, as Hill's means of Reuss's and Voigt's bounds, and they give the sound speeds and the Debye temperature. The hydrostatic bulk modulus is a single crystal's, in the limit of zero pressure. The minimum conductivity is Cahill's estimate of what vibrations alone would carry in the same solid fully disordered, at high temperature, and isn't the crystal's.", "An elastically stable crystal can still have unstable vibrations.", "The remaining notes are on the crystal's structure and ground state.", "The gap in r²SCAN is typically 20 to 30% too narrow, by our tests."], "structure": {"cell": {"a": 7.194, "b": 6.029, "c": 7.07}, "sites": [["Ge", "4c", 0.127, 0.25, 0.2471], ["P", "4c", 0.3718, 0.25, 0.6191], ["O", "4c", 0.0514, 0.25, 0.9986], ["O", "4c", 0.1985, 0.25, 0.4945], ["O", "8d", 0.13, 0.5514, 0.2538], ["F", "4c", 0.3785, 0.25, 0.1622]], "relaxed_in": "r²SCAN", "starting_structure": "a guess, made by putting other elements into another crystal's structure, and relaxing or resizing it with learned potentials"}, "values": {"bulk_modulus_GPa": 99.3, "shear_modulus_GPa": 67.6, "young_modulus_GPa": 165, "poisson_ratio": 0.22, "elastically_stable": true, "elastic_constants_GPa": {"C11": 237, "C12": 45.8, "C13": 38.2, "C22": 385, "C23": 61.1, "C33": 105, "C44": 42.8, "C55": 75.6, "C66": 59.5}, "density_g_per_cm3": 4.04, "hydrostatic_bulk_modulus_GPa": 85.6, "bulk_modulus_bounds_GPa": [85.6, 113], "shear_modulus_bounds_GPa": [60.8, 74.4], "universal_anisotropy_index": 1.4, "bulk_over_shear_modulus": 1.47, "young_moduli_along_x_y_z_GPa": [221, 347, 91.4], "linear_compressibilities_along_x_y_z_per_TPa": [2.75, 1.01, 7.92], "longitudinal_sound_speed_km_per_s": 6.85, "transverse_sound_speed_km_per_s": 4.09, "mean_sound_speed_km_per_s": 4.53, "debye_temperature_K": 607, "minimum_lattice_thermal_conductivity_W_per_m_K": 1.7}, "ground_state": {"method": "r²SCAN", "program": "dft", "energy_above_hull_meV_per_atom": 0, "magnetic_order": "none"}, "run_times": {"this_property": ["r²SCAN relaxation in a fixed cell for the elastic constants, 7 runs (28 atoms, 72 k-points): from 8 s (2 steps) to 27 s (6 steps) on 16 vCPUs (AMD EPYC), summing to 2.5 min."]}}